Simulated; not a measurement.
{"formula": "BaGeO2(OH)2", "space_group": "Cc", "property": "effective masses", "method": {"name": "r²SCAN without spin–orbit coupling or phonons, as the bare bands' conductivity masses, averaged over each edge's carriers at 300 K", "program": "The DFT code and BoltzTraP2 26.3.1", "known_error": "We have no test on bands as narrow as its holes', whose masses depend strongly on the functional, and whose real carriers often hop as small polarons, while in our tests the electrons' masses of 12 semiconductors were 8% off HSE06's."}, "notes": ["A carrier's mass is the harmonic mean over directions.", "The distance to the next band is the least at one k-point, among the states within 0.1 eV of the edge.", "Coordinates of k are in the reciprocal axes of the conventional cell.", "The remaining notes are on the crystal's structure and ground state.", "The gap in r²SCAN is typically 20 to 30% too narrow, by our tests."], "values": {"electron_mass_mₑ": 0.45, "electron_masses_by_direction_mₑ": {"at 3° from the normal to the ab plane": 0.43, "along b": 0.44, "at 3° from a": 0.48}, "electron_density_of_states_mass_mₑ": 0.44, "effective_density_of_conduction_states_at_300_K_per_cm3": 7.4e+18, "conduction_bottom_at": "Γ", "distance_to_the_next_conduction_band_eV": 1.59, "hole_mass_mₑ": 9.7, "hole_masses_by_direction_mₑ": {"at 4° from [101]": 4.6, "at 2° from [10−1]": 14, "along b": 47}, "hole_density_of_states_mass_mₑ": 13, "effective_density_of_valence_states_at_300_K_per_cm3": 1.2e+21, "valence_top_at": "zone-boundary point k = (0.5, 0.5, −0.5)", "distance_to_the_next_valence_band_eV": 0.0}, "structure": {"cell": {"a": 7.067, "b": 10.853, "c": 6.463, "beta": 122.58}, "sites": [["Ba", "4a", 0, 0.1346, 0], ["Ge", "4a", 0.0024, 0.3675, 0.5031], ["O", "4a", 0.0361, 0.3323, 0.2638], ["O", "4a", 0.273, 0.4151, 0.758], ["O", "4a", 0.3229, 0.0001, 0.4256], ["O", "4a", 0.3892, 0.2478, 0.0896], ["H", "4a", 0.3213, 0.3504, 0.8921], ["H", "4a", 0.4058, 0.0647, 0.559]], "relaxed_in": "r²SCAN", "starting_structure": "a guess, made by putting other elements into another crystal's structure, and relaxing or resizing it with learned potentials"}, "ground_state": {"method": "r²SCAN", "program": "dft", "energy_above_hull_meV_per_atom": 0, "magnetic_order": "none"}, "run_times": {"this_property": ["r²SCAN single point with band energies, 5 runs (16 atoms, 45 k-points): from 7 s (bands at 84 k-points) to 18 s (bands at 295 k-points) on 16 vCPUs (AMD EPYC), summing to 59 s.", "r²SCAN single point with band energies (16 atoms, 45 k-points, bands at 48 k-points): 12 s on 4 vCPUs (AMD EPYC).", "BoltzTraP2, band interpolation and Boltzmann transport (16 atoms, 7 bands, 547 irreducible k-points): 28 s on 4 vCPUs (AMD EPYC).", "Together these used 18 vCPU-minutes."]}}